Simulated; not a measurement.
{"reaction": "Ta((CH3)3CN)(N(CH3)2)3 + AlH(CH3)2 → TaH((CH3)3CN)(N(CH3)2)2 + Al(N(CH3)2)(CH3)2", "what": "Exchange of ligands in the gas: N(CH3)2 on Ta changes places with H on the Al of AlH(CH3)2.", "abbreviations": {"(CH3)3CN": "tert-butylimido, bound by N"}, "about": "One reaction of two uncharged molecules in the gas. The first is a precursor for atomic layer or chemical vapour deposition, a fragment of one or the product of its earlier exchanges, and the other a co-reactant, etchant, by-product or radical that it may meet. Such reactions run where doses overlap, and are only analogues of those on a surface. The reaction was listed by rule, so the same pair may react faster in another way, and its molecules may never have been made. Each is taken as a monomer, though some, such as BH3 and many of Al's, dimerise. Formulas show which atoms are joined, and no multiple bonds.", "method": {"program": "PySCF 2.15.1, in Gaussian basis sets with density fitting. Elements beyond Kr have scalar-relativistic core potentials, and lighter ones no relativity.", "search": "The learned potential OrbMol-v2 searched each molecule's shapes, conformers and spins. It sought the path from random guesses with the bonds half made, and by drawing the free molecules together, and followed each saddle down on both sides. Isomers of one complex are taken to interconvert freely.", "structures": "The lowest few forms of each molecule and the lowest path's saddles were relaxed in ωB97X-D3(BJ), in def2-TZVP with def2-SVP on C and H. So were that path's intermediates, and the reactants' complex and the deepest one where the potential binds them by over 34 kJ/mol, in one whole spin. That functional also gave the harmonic vibrations (by finite differences), the dipoles, the Mayer bond orders and the Hirshfeld charges, whose free atoms are spherical, spin-restricted Hartree–Fock ones.", "energies": "Single points on those structures in def2-TZVPD, with no counterpoise correction. ωB97M-V is the main method, and each molecule has the spin that is lowest in it. Open shells are unrestricted, and so is a singlet saddle, pair's complex or molecule with a partly filled d shell, where ωB97X-D3(BJ) finds that lower. Those states were tested for stability only in that functional, from which the others start. The d⁰ molecules of Cr, Ru and Os were tested too, unless a doubt says otherwise, but are taken as open shells only where all four functionals prefer that by 8 kJ/mol or more, since exact exchange favours it. Other singlet molecules are restricted and untested. r²SCAN has no exact exchange, and usually puts barriers too low. Spin–orbit coupling is left out, but for the levels of free O, OH and halogen atoms, which are from separate first-order PBE0 runs in our DFT code.", "thermal_terms": "Ideal gases at 1 bar, of rigid rotors with unscaled harmonic vibrations, each in one conformer. The entropy of modes under about 100 cm⁻¹ is damped by Grimme's formula. All the methods share these terms.", "rates": "Transition-state theory from the free reactants over each saddle, with Eckart's tunnelling. That is in series with their meeting, as hard spheres 5 Å across, and with the products' parting, by detailed balance with such a meeting (or for a single product, with its falling apart at kT/h). They're forward rates, in the limit of high pressure, with any complex in a steady state. An error of 10 kJ/mol changes one eightfold at 300 °C. The shared entropies' error can be tenfold too, and isn't in the spread."}, "known_errors": ["Against measurements on small molecules, ωB97M-V missed three of our five marks. Its reaction enthalpies are off by 7 kJ/mol on average (8%) in 27 cases with no transition metal, which passed, and by 20 (24%) in 14 with one, which missed. Its 16 rates of abstraction are off threefold on average, which passed. Its 12 other rates are off twentyfold, and their changes between like cases by 106%, which missed. The worst are its only two of transition metals: Ti(NMe2)4 with NH3 is ten million times too slow, for no known reason, and Fe(CO)4 with H2, which changes spin, 20,000 times too fast. Its 20 activation energies are off by 7 kJ/mol (42%), which missed. In that order CCSD(T), which lacks that Ti case, is off by 6%, 16%, elevenfold, eightfold and 21%. Four more cases have no calculated rate. Nearly all the rates are of silanes and germanes, and none is of Mo, W, Ru, Rh or Ir, nor of an exchange between centres, a silylation, an addition to an oxo or a transfer of O.", "In 47 random cases with a rate, most of them small, a separate search from other random starts gave one over ten times higher in 1 (2%), by 300,000 times, and over ten times lower in 2.", "DFT refines only the potential's lowest saddle for a stage, unless that fails. "], "molecules": {"Ta((CH3)3CN)(N(CH3)2)3": {"spin": "singlet", "reacting_bonds": ["Ta–N 2.00 Å, order 1.06"], "charges_e": ["Ta +0.67"], "dipole_D": 1.52, "symmetry_number": 3}, "AlH(CH3)2": {"spin": "singlet", "reacting_bonds": ["Al–H 1.59 Å, order 0.94"], "charges_e": ["Al +0.55"], "dipole_D": 0.75, "symmetry_number": 2}, "TaH((CH3)3CN)(N(CH3)2)2": {"spin": "singlet", "reacting_bonds": ["Ta–H 1.82 Å, order 0.98"], "charges_e": ["Ta +0.59"], "dipole_D": 2.71, "symmetry_number": 1}, "Al(N(CH3)2)(CH3)2": {"spin": "singlet", "reacting_bonds": ["Al–N 1.78 Å, order 1.14"], "charges_e": ["Al +0.57"], "dipole_D": 0.17, "symmetry_number": 2}}, "reaction_enthalpy_at_298_K_kJ_mol": {"ωB97M-V": -7.1, "PW6B95-D3(BJ)": -2.6, "PBE0-D3(BJ)": -3.6, "r²SCAN-D4": -5.3, "range": "4.5 kJ/mol, of values near zero", "signs": "agree"}, "of_which_zero_point_kJ_mol": 3.3, "reaction_entropy_at_298_K_J_mol_K": 14.6, "ωB97M-V_reaction_free_energy_at_1_bar_kJ_mol": {"100 °C": -12.9, "200 °C": -14.8, "300 °C": -16.7, "400 °C": -18.7}, "paths": [{"whole_spin": "singlet", "tries": 100, "path": "The lowest found. A lower one may exist.", "stages": [{"no_barrier": "On the potential the free reactants can fall together into an intermediate with both the old and the new bonds with no barrier. ωB97X-D3(BJ) single points at 24 places on that approach, from +6 to -184 kJ/mol over those molecules in their lowest spins, show none over 4 kJ/mol, though one between two of them wouldn't show, and that functional and basis tend to bind more than ωB97M-V does."}, {"no_barrier": "On the potential the free products can fall together into an intermediate with both the old and the new bonds with no barrier. ωB97X-D3(BJ) single points at 27 places on that approach, from +8 to -188 kJ/mol over those molecules in their lowest spins, show none over 4 kJ/mol, though one between two of them wouldn't show, and that functional and basis tend to bind more than ωB97M-V does."}], "lowest_complexes_found": [{"what": "the products' complex", "enthalpy_over_the_free_reactants_at_298_K_kJ_mol": {"ωB97M-V": -193.0, "PW6B95-D3(BJ)": -185.4, "PBE0-D3(BJ)": -182.3, "r²SCAN-D4": -180.7, "range": "12.3 kJ/mol, 7% of their mean size", "signs": "agree"}, "entropy_at_298_K_J_mol_K": -223.7, "parting": ["Ta–N 2.25 Å, order 0.55", "Al–H 4.21 Å, order 0.00"], "forming": ["Ta–H 1.82 Å, order 0.98", "Al–N 1.94 Å, order 0.61"], "other_bonds_between_the_two": ["N–Al 1.94 Å, order 0.58"], "charge_on_the_first_reactants_atoms_e": 0.18}, {"what": "the reactants' complex", "enthalpy_over_the_free_reactants_at_298_K_kJ_mol": {"ωB97M-V": -159.8, "PW6B95-D3(BJ)": -163.1, "PBE0-D3(BJ)": -162.4, "r²SCAN-D4": -163.9, "range": "4.1 kJ/mol, 3% of their mean size", "signs": "agree"}, "entropy_at_298_K_J_mol_K": -196.3, "parting": ["Ta–N 1.98 Å, order 1.20", "Al–H 1.70 Å, order 0.55"], "forming": ["Ta–H 2.06 Å, order 0.39", "Al–N 3.78 Å, order 0.00"], "other_bonds_between_the_two": ["Ta–Al 2.89 Å, order 0.23", "N–Al 1.90 Å, order 0.71"], "charge_on_the_first_reactants_atoms_e": 0.21}, {"what": "an intermediate with both the old and the new bonds", "enthalpy_over_the_free_reactants_at_298_K_kJ_mol": {"ωB97M-V": -150.9, "PW6B95-D3(BJ)": -152.9, "PBE0-D3(BJ)": -151.8, "r²SCAN-D4": -150.4, "range": "2.5 kJ/mol, 2% of their mean size", "signs": "agree"}, "entropy_at_298_K_J_mol_K": -205.4, "parting": ["Ta–N 2.18 Å, order 0.61", "Al–H 1.67 Å, order 0.58"], "forming": ["Ta–H 2.15 Å, order 0.29", "Al–N 1.95 Å, order 0.59"], "charge_on_the_first_reactants_atoms_e": 0.16}]}], "rates": {"no_saddle": "The methods enter only by the reaction's free energy, so their agreement says nothing of the rate's error.", "°C": [100, 200, 300, 400], "log10_rate_constant_cm3_per_molecule_and_s": {"ωB97M-V": [-9.5, -9.5, -9.4, -9.4], "PW6B95-D3(BJ)": [-9.5, -9.5, -9.5, -9.4], "PBE0-D3(BJ)": [-9.5, -9.5, -9.4, -9.4], "r²SCAN-D4": [-9.5, -9.5, -9.4, -9.4], "range": [0.0, 0.0, 0.1, 0.0]}, "ωB97M-V_log10_chance_per_collision": [0.0, 0.0, 0.0, 0.0], "ωB97M-V_limited_at_300_°C_by": "the reactants' meeting, so this is only a ceiling, and the need to line up can make the real rate far lower"}, "doubts": ["Some of these results are doubtful; see the notes after them."], "notes_on_the_results": {"doubts": ["At 100 °C and 1 bar a complex's free energy in ωB97M-V is 98 kJ/mol under both the free reactants' and the products'. So once collisions have cooled it the pair can be held there, and the products may come far more slowly than this rate, which counts only free reactants."]}, "run_times": ["search over shapes, conformers and spins, with the learned potential OrbMol-v2, 2 runs (34 to 42 atoms): 93 to 234 s each on 16 vCPUs (AMD EPYC, Intel Xeon).", "ωB97X-D3(BJ) relaxations and vibrations, and single points in four functionals, in PySCF (42 atoms): 6,239 s on 32 vCPUs (AMD EPYC).", "search over shapes, conformers and spins, with the learned potential OrbMol-v2, 2 runs (10 to 18 atoms): 15 to 38 s each on 4 vCPUs (AMD EPYC).", "ωB97X-D3(BJ) relaxations and vibrations, and single points in four functionals, in PySCF (10 atoms): 106 s on 4 vCPUs (AMD EPYC).", "ωB97X-D3(BJ) relaxations and vibrations, and single points in four functionals, in PySCF (34 atoms): 4,123 s on 16 vCPUs (AMD EPYC).", "ωB97X-D3(BJ) relaxations and vibrations, and single points in four functionals, in PySCF (18 atoms): 494 s on 8 vCPUs (Intel Xeon).", "search for a reaction's path, with the learned potential OrbMol-v2 (52 atoms): 3,747 s on 16 vCPUs (AMD EPYC).", "ωB97X-D3(BJ) single points along a path, in PySCF, 2 runs (52 atoms): 1,893 to 2,084 s each on 32 vCPUs (AMD EPYC).", "ωB97X-D3(BJ) relaxation of a complex, its vibrations, and single points in four functionals, in PySCF, 3 runs (52 atoms): 12,977 to 18,523 s each on 32 vCPUs (AMD EPYC)."]}